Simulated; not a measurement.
{"formula": "Na7NbP4", "space_group": "Pmn2_1", "property": "Bader charges", "method": {"name": "r²SCAN, with Bader's analysis of the density", "program": "our DFT code", "known_error": "In our tests on over 100 crystals, our DFT code's and VASP's mean charges of an element differed by 0.01 e in the median, and by about 0.3 e at most, in perchlorates, where our DFT code's match a calculation with all the electrons."}, "notes": ["Sites are numbered by element in the order of the structure's list, and are given only where an element's atoms differ by 0.05 e or more.", "A Bader charge is not an oxidation state: in a salt it's usually smaller, and in an alloy it also counts how the atoms share the space.", "Our own script averages the atoms' charges, and gives any maximum of the density on a bond between two like atoms of a non-metal or metalloid to those atoms.", "The remaining notes are on the crystal's structure and ground state.", "The gap in r²SCAN is typically 20 to 30% too narrow, by our tests."], "structure": {"cell": {"a": 8.875, "b": 8.145, "c": 7.365}, "sites": [["Na", "2a", 0, 0.0718, 0], ["Na", "2a", 0, 0.3415, 0.3366], ["Na", "2a", 0, 0.9025, 0.4667], ["Na", "4b", 0.227, 0.1708, 0.6528], ["Na", "4b", 0.2447, 0.5637, 0.5148], ["Nb", "2a", 0, 0.6853, 0.8587], ["P", "2a", 0, 0.408, 0.7436], ["P", "2a", 0, 0.6622, 0.1817], ["P", "4b", 0.2233, 0.8358, 0.7658]], "relaxed_in": "r²SCAN", "starting_structure": "a guess, made by putting other elements into another crystal's structure, and relaxing or resizing it with learned potentials"}, "values": {"mean_charges_e": {"Na": 0.81, "Nb": 1.41, "P": -1.77}, "charges_of_unlike_sites_e": {"P1": -1.77, "P2": -1.72, "P3": -1.8}, "mean_basin_volumes_Å3": {"Na": 10.3, "Nb": 16.5, "P": 44.4}}, "ground_state": {"method": "r²SCAN", "program": "our DFT code", "energy_above_hull_meV_per_atom": 0, "magnetic_order": "none"}, "run_times": {"this_property": ["Our DFT code, r²SCAN single point with Bader charges (24 atoms, 72 k-points): 20 s on 16 vCPUs (Intel Xeon)."]}}